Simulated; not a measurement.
{"formula": "Gd6RhCl10", "space_group": "P-1", "property": "orbital make-up of the electronic states", "method": {"name": "r²SCAN+rVV10, with Löwdin's projections of the states", "program": "our DFT code", "known_error": "In our tests on 61 crystals, our DFT code and VASP agreed within 0.05 eV on a centre and 1 point on a share nine times in ten, but another choice of orbitals often changes a share by 10 to 60% of itself, and typically moves a centre by 0.1 eV, or by 0.3 for an early metal's d and 0.7 for a metal's p."}, "notes": ["Our DFT code projects the states on free atoms' orbitals, made orthogonal by Löwdin's method, and our own script averages over energy, so counts and shares are approximate.", "A shell's centre is the mean energy of the middle 80% of its filled states, over all its element's atoms, and its marks are the means around their 10% and 90% points. Its count includes its share of the bonds, so a formally empty shell has one too.", "r²SCAN puts Gd's filled 4f states about 3 eV too high, and its empty ones too low.", "Energies are from the valence-band top, and states are counted down to −12 eV, or −17 for Gd 5d and Cl 3p. A shell may have gaps between its marks, so its centre is a mean and needn't be a level. Weight in a distant band can pull a mark far out, and the centre too.", "The shares of the highest filled and the lowest empty state are means over any states that are degenerate with them. Those within 0.3 eV can differ, since a flatter band nearby can outweigh that state.", "The rest of the states lies in shells that aren't named, such as most elements' outer s, or in no orbital, as between the atoms. Most metals' empty p shells aren't projected on, so their neighbours' counts and shares take in part of that weight.", "The d shell of Gd is wide enough to take in part of the neighbours' states, so its weight in the filled states can be too high.", "These states are calculated without spin–orbit coupling, which would split Gd 4f.", "The remaining notes are on the crystal's structure and ground state.", "r²SCAN+rVV10 can choose the wrong magnetic order, or give one to a crystal that really has none."], "caution": "The crystal's structure or ground state is in some doubt; see the notes after the results.", "values": {"filled_shells": {"Gd 5d": {"electrons_per_atom": 1.7, "centre_eV": -3.56, "lower_mark_eV": -6.8, "upper_mark_eV": -0.3}, "Gd 4f": {"electrons_per_atom": 7.1, "centre_eV": -6.27, "lower_mark_eV": -6.5, "upper_mark_eV": -5.9}, "Rh 4d": {"electrons_per_atom": 8.1, "centre_eV": -3.27, "lower_mark_eV": -3.6, "upper_mark_eV": -3.1}, "Cl 3p": {"electrons_per_atom": 5.4, "centre_eV": -6.0, "lower_mark_eV": -7.0, "upper_mark_eV": -5.0}}, "shares_within_0.3_eV_of_the_valence_band_top_percent": {"Gd 5d": 73, "Gd 4f": 7, "Cl 3p": 6, "Rh 4d": 1, "the rest": 14}, "shares_within_0.3_eV_of_the_conduction_band_bottom_percent": {"Gd 5d": 65, "Gd 4f": 15, "Cl 3p": 6, "the rest": 14}, "shares_of_the_highest_filled_state_percent": {"Gd 5d": 69, "Gd 4f": 9, "Cl 3p": 7, "the rest": 16}, "shares_of_the_lowest_empty_state_percent": {"Gd 5d": 68, "Gd 4f": 15, "Cl 3p": 6, "the rest": 11}}, "structure": {"cell": {"a": 7.123, "b": 8.847, "c": 8.781, "alpha": 110.52, "beta": 108.3, "gamma": 96.9}, "sites": [["Gd", "2i", 0.0185, 0.8937, 0.6872], ["Gd", "2i", 0.1391, 0.7465, 0.0535], ["Gd", "2i", 0.3918, 0.2057, 0.1625], ["Rh", "1a", 0, 0, 0], ["Cl", "2i", 0.0968, 0.8341, 0.3744], ["Cl", "2i", 0.1869, 0.6339, 0.7315], ["Cl", "2i", 0.2569, 0.4572, 0.0771], ["Cl", "2i", 0.3786, 0.2884, 0.4814], ["Cl", "2i", 0.4411, 0.0774, 0.8268]], "relaxed_in": "r²SCAN+rVV10", "starting_structure": "a guess, made by putting other elements into another crystal's structure, and relaxing or resizing it with learned potentials"}, "ground_state": {"method": "r²SCAN+rVV10", "program": "our DFT code", "energy_above_hull_meV_per_atom": 21, "magnetic_order": "antiferromagnetic"}, "notes_on_the_results": {"notes": ["The remaining notes are on the crystal's structure and ground state.", "In r²SCAN+rVV10, a gap as narrow as this crystal's is often half the real one, or less."]}, "run_times": {"this_property": ["Our DFT code, r²SCAN+rVV10 single point with density of states (34 atoms, 60 k-points, 216-point k-mesh for the density of states, spin-polarised): 14 min on 16 vCPUs (AMD EPYC)."]}}